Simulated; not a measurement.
{"formula": "Ba3Zn8Al3", "space_group": "Immm", "property": "plasma frequency and Fermi velocity", "method": {"name": "r²SCAN", "program": "The DFT code and BoltzTraP2 26.3.1", "known_error": "In our tests on 28 metals, its plasma frequencies missed the measured ones by 13% in the median and were mostly too high, most of all in the magnets Fe and FeSn, at 1.7 and 2.6 times the measured."}, "notes": ["BoltzTraP2 interpolated the bands from 2106 irreducible k-points. The sums over the Fermi surface are at 300 K, without spin–orbit coupling. The plasma frequency is Drude's, unscreened. All electrons are taken to have one mean free path λ, which isn't calculated. Correlations that make electrons heavier are left out."], "caution": "The crystal's structure or ground state is in some doubt; see the notes after the results.", "structure": {"cell": {"a": 4.328, "b": 11.278, "c": 12.905}, "sites": [["Ba", "2a", 0, 0, 0], ["Ba", "4i", 0, 0, 0.2824], ["Zn", "8l", 0, 0.2941, 0.1164], ["Zn", "8l", 0, 0.3059, 0.3218], ["Al", "2d", 0.5, 0, 0.5], ["Al", "4h", 0, 0.1864, 0.5]], "relaxed_in": "r²SCAN", "starting_structure": "a guess, made by putting other elements into a known structure and scaling its cell"}, "values": {"plasma_frequency_eV": 3.58, "rms_fermi_velocity_1e5_m_per_s": 4.92, "resistivity_times_mean_free_path_1e-16_ohm_m2": 19.8, "lowest_plasma_frequency_eV": 2.71, "highest_plasma_frequency_eV": 4.48, "resistivity_times_mean_free_path_along_best_axis_1e-16_ohm_m2": 13.0, "resistivity_times_mean_free_path_along_worst_axis_1e-16_ohm_m2": 34.2}, "ground_state": {"method": "r²SCAN", "program": "dft", "energy_above_hull_meV_per_atom": 80, "magnetic_order": "none"}, "notes_on_the_results": {"notes": ["The plasma frequency is 4.48 eV along a, 3.34 along b and 2.71 along c, with a root mean square of 3.58. On their own k-mesh, these sums have 0.46 states per eV and atom at the Fermi level.", "The resistivity times λ is 13.0 × 10⁻¹⁶ Ω m² along a, 22.2 along b and 34.2 along c, with a harmonic mean of 19.8.", "The remaining notes are on the crystal's structure and ground state.", "The crystal's relaxation moved far from the starting structure."]}, "run_times": {"this_property": ["r²SCAN single point with band energies, 9 runs (14 atoms, 135 k-points): from 10 s (bands at 54 k-points) to 65 s (bands at 2,106 k-points) on 16 vCPUs (AMD EPYC), summing to 4.6 min.", "BoltzTraP2, band interpolation and Boltzmann transport, 5 runs (14 atoms, 7 bands): from 4 s (54 irreducible k-points) to 29 s (2,106 irreducible k-points) on 4 vCPUs (AMD EPYC), summing to 51 s.", "Together these used 77 vCPU-minutes."]}}